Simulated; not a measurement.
{"formula": "Hf8RhPd3", "space_group": "P4/mmm", "property": "Bader charges", "method": {"name": "r²SCAN, with Bader's analysis of the density", "program": "our DFT code", "known_error": "In our tests on over 100 crystals, our DFT code's and VASP's mean charges of an element differed by 0.01 e in the median, and by about 0.3 e at most, in perchlorates, where our DFT code's match a calculation with all the electrons."}, "notes": ["A Bader charge is not an oxidation state: in a salt it's usually smaller, and in an alloy it also counts how the atoms share the space.", "Our own script averages the atoms' charges, and gives any maximum of the density on a bond between two like atoms of a non-metal or metalloid to those atoms.", "Electrons between the atoms, as in an electride, count as an atom's unless the density has a maximum there.", "The values leave out spin–orbit coupling."], "caution": "Some of these results are doubtful; see the notes after them.", "structure": {"cell": {"a": 3.261, "c": 21.56}, "sites": [["Hf", "2g", 0, 0, 0.1685], ["Hf", "2g", 0, 0, 0.3276], ["Hf", "2h", 0.5, 0.5, 0.0759], ["Hf", "2h", 0.5, 0.5, 0.4203], ["Rh", "1a", 0, 0, 0], ["Pd", "1b", 0, 0, 0.5], ["Pd", "2h", 0.5, 0.5, 0.248]], "relaxed_in": "r²SCAN", "starting_structure": "a guess, made by putting other elements into another crystal's structure, and relaxing or resizing it with learned potentials"}, "values": {"mean_charges_e": {"Hf": null, "Rh": -1.65, "Pd": -1.5}, "mean_basin_volumes_Å3": {"Hf": 17.0, "Rh": 22.1, "Pd": 22.3}, "electrons_outside_the_atoms_per_formula_unit": null}, "ground_state": {"method": "r²SCAN", "program": "our DFT code", "energy_above_hull_meV_per_atom": 1, "magnetic_order": "none"}, "notes_on_the_results": {"notes": ["The density has maxima away from the nuclei, whose 0.94 electrons per formula unit belong to no atom.", "Some are so faint that a small change of the density could remove them. Hf has +0.89 e with them and about +0.77 without, so its charge is not settled."]}, "run_times": {"this_property": ["Our DFT code, r²SCAN single point with Bader charges (12 atoms, 484 k-points): 88 s on 4 vCPUs (AMD EPYC)."]}}